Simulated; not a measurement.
{"capacitor": "A film of polar (Pca2₁) Hf₀.₅Zr₀.₅O₂ (111), 6 cation planes thick, at the polar bulk's lattice, between Pt(111) electrodes, polarised upwards, with one O vacancy just under cation plane 3 (by its place in the cubic fluorite), on a site that is threefold in the bulk", "model": "It's a periodic stack at 0 K, which starts as one domain with abrupt, coherent interfaces, though the search may move their outermost anions. One slab of the electrode joins the film's top to the next image's bottom, which shorts the capacitor. The cell's area is 45.3 Å², each plane has 4 of the film's cations, and the electrodes are strained onto it. The alloy is one ordered arrangement, with the same composition in every layer, so its gap can differ from a random alloy's. Unless a change is named, the film starts stoichiometric, with each face ending in a whole plane of O, one for each outermost cation. Its polar axis is at about 55° to its normal. Polarisation is counted from the cubic fluorite's, with every O kept between its two planes of cations.", "method": "Plane-wave PAW DFT in VASP 6.6.1 at 520 eV, with 4 irreducible k-points, Gaussian smearing of 0.15 eV and no spin. For each face the learned potential PET-MAD proposed structures, from a basin-hopping search of the registry and the outermost atoms' places, at one orientation of the electrode. Where it found several low ones, they were ranked by three DFT steps each, in a film of 4 cation planes whose middle was held as in the bulk. The whole stack's atoms and its third cell vector were then relaxed in r²SCAN+rVV10, with PET-MAD proposing the steps. Every other method is a single point on that structure. In that relaxed stack PET-MAD tried 2 anions to take. After three DFT steps its best starts had -0.15 eV (where the defect left its sort of site), 0.00 eV and 0.13 eV (from the unrelaxed site) over the one that was relaxed in r²SCAN+rVV10, as a neutral cell. The defect repeats every 45 Å² (2.2×10¹⁴ cm⁻²), with its nearest image 7.1 Å away. A defect can trade electrons with the electrodes, and a charged one is then a sheet of charge, which can cost more than a dilute one would. The O goes to O₂ at 0 K, with no zero-point energy or correction of the molecule's binding. Where atoms took each other's sites, the defect is given where it ended. The emptied site is carried with the cation planes beside it. The bands' shifts are those of the electrostatic potential at the cations. A barrier is the distance from the Fermi level to the film's band edge, extrapolated to its outermost cations along the straight line of the electrostatic potential at its middle's atoms, whose slope is the field. In a polar (001) fluorite that line is fitted with a tail from each face, which falls to 31% a plane, so its field is the one that the middle would have without the faces' distortions. r²SCAN+rVV10's edges are those of a crystal that repeats the film's middle, on a Γ-centred mesh and without spin–orbit coupling. A layer's offset is null where it lacks a fifth or more of the bulk's anions.", "known_errors": "These energies have no measured values to be checked against. Faces of nearly the same energy can have very different barriers, and the search can miss a lower one. Between HfO₂, Hf₀.₅Zr₀.₅O₂ and ZrO₂ on one electrode, beyond the usual shift between those films, 30% of the barriers differed by over 0.25 eV (14% of their mean), and the worst by 2.5 eV, which can reverse the change on switching. So such a difference may come from the face that was found, and not from the film or electrode.", "numerical_checks": "The relaxation took 14 DFT points, and left a largest force of 0.027 eV/Å. A single point with spin ended with no moment over 0.05 µB.", "doubts": ["Some of these results are doubtful; see the notes after them."], "the_film's_bulk": {"lattice": "stress-free", "atoms_in_its_cell": 12, "that_cell's_r²SCAN+rVV10_edges_A": [5.245, 5.035, 5.057], "angles_deg": [90.0, 90.0, 90.0], "gaps_eV": {"r²SCAN+rVV10": 4.59, "PBEsol": 4.03, "LDA": 3.97, "RPBE": 4.14, "TASK": 5.33, "HSE06": 5.75}, "the_polar_phase's_r²SCAN+rVV10_polarisation_across_the_film_uC_per_cm2": 31.9, "its_PBEsol_optical_permittivity": 5.31}, "the_electrodes": {"crystal": "fcc Pt", "face": "Pt(111)", "r²SCAN+rVV10_bulk_a_b_c_A": [3.935, 3.935, 3.935], "principal_strains_to_fit_the_film_percent": [-0.5, -3.1], "atomic_planes": 5, "atoms_in_its_first_plane": {"Pt": 7}}, "energy_to_make_it_eV": {"r²SCAN+rVV10": 4.23, "PBEsol": 3.78, "LDA": 4.12, "RPBE": 3.63, "the_methods_agree_in_sign": "yes", "PBEsol_on_a_finer_k-mesh": 3.78}, "without_the_defect": {"outcome": "It stays polar, with 100% of the bulk's polarisation across its middle.", "r²SCAN+rVV10_barriers_at_the_bottom_and_top_eV": {"for_electrons": [2.4, 2.41], "for_holes": [2.19, 2.18]}, "r²SCAN+rVV10_upward_field_MV_per_cm": 0.1}, "r²SCAN+rVV10_surroundings": {"the_emptied_site": {"height_above_the_bottom_cation_plane_A": 4.98, "its_nearest_atoms_before_A": "Hf 2.03; Zr 2.14; Hf 2.15; O 2.53; O 2.72; O 2.75; O 2.78; O 2.79", "and_after_A": "O 1.81; O 1.88; Hf 2.03; O 2.08; Hf 2.19; Zr 2.46; O 2.67; O 2.71"}, "electrons_that_the_electrode's_own_atoms_gain_at_the_bottom_and_top_by_Bader": [0.99, 0.0], "cation_planes_from_the_bottom": {"height_A": [0.0, 2.94, 5.91, 8.86, 11.83, 14.76], "cations'_offset_above_their_layer's_anions_A": [-0.26, -0.17, 0.11, 0.14, 0.17, 0.23], "that_offset_in_the_bulk_A": [0.17, 0.17, 0.17, 0.17, 0.17, 0.17], "states_at_the_Fermi_level_per_eV_and_cation": [0.046, 0.0029, 0.00013, 0.00013, 0.0025, 0.042], "cations'_mean_Bader_charge_e": [2.56, 2.67, 2.67, 2.68, 2.67, 2.58], "that_offset_without_the_defect_A": [0.13, 0.17, 0.17, 0.17, 0.17, 0.23], "the_defect's_shift_of_the_bands_against_the_Fermi_level_eV": [-0.27, -0.29, -0.36, -0.3, -0.09, -0.04]}}, "r²SCAN+rVV10_structure": {"formula": "O47Hf12Zr12Pt35", "cell_A": [[-3.486, 6.227, 0.0], [-7.27, 0.0, 0.0], [-3.061, -2.865, 29.901]], "only_these_atoms_are_printed": "those within 4.5 Å of the defect", "the_emptied_site_x_y_z_A": [-8.58, 5.64, 4.98], "atoms_x_y_z_A": "O -9.30 5.19 0.60; O -2.83 3.13 1.97; O -0.36 0.01 2.02; O -7.31 5.94 2.36; Zr -9.31 4.99 2.73; Hf -3.99 1.75 2.93; Hf -5.42 5.18 2.99; Zr -7.38 1.97 3.12; O -5.56 3.11 3.19; O -2.02 1.09 3.64; O -5.82 0.61 3.84; O -8.08 3.93 3.92; O -3.62 4.63 3.99; O -5.90 5.18 5.10; O -4.00 1.85 5.12; O -7.51 1.93 5.31; Zr -2.12 1.06 5.81; Zr -4.02 4.00 5.88; Hf -7.49 4.00 5.93; Hf -5.80 1.02 6.00; O -2.18 3.25 6.08; O -3.67 5.93 6.44; O -7.75 6.00 6.63; O -5.72 3.03 6.64; O -7.85 3.83 7.98; O -6.05 0.95 8.13; O -3.76 3.94 8.14; Zr -7.73 5.93 8.81"}, "notes_on_the_results": {"doubts": ["In the capacitor that it's compared with, the bottom electrode's planes 1 and 2, counted from the film, slid over the next by up to 0.7 Å, out of its crystal's stacking.", "In the capacitor that it's compared with, the top electrode's planes 1 and 2, counted from the film, slid over the next by up to 0.7 Å, out of its crystal's stacking.", "The polar offset reversed at cation planes 1 and 2, so the energy includes that change in the film itself.", "Atoms near the defect ended up to 1.3 Å from their sites, so the energy includes their moving, and it may be spread over several sites.", "Atoms of the film over 6 Å from the defect moved by up to 1.3 Å, so the energy includes a change in the film itself.", "At one face or both, the electrode's atoms moved by a median of up to 0.8 Å against the film, so the energy includes its sliding or rearranging."]}, "run_times": ["r²SCAN+rVV10 relaxation of the film's bulk crystal in VASP (12 atoms): 830 s on 32 vCPUs (AMD EPYC).", "r²SCAN+rVV10, PBEsol, LDA, RPBE, TASK band edges of the film's bulk crystal in VASP (12 atoms): 117 s on 32 vCPUs (AMD EPYC).", "HSE06 band edges of the film's bulk crystal in VASP (12 atoms): 3,415 s on 32 vCPUs (AMD EPYC).", "r²SCAN+rVV10 Berry phases and PBEsol optical permittivity of the film's bulk crystal in VASP (12 atoms): 938 s on 32 vCPUs (AMD EPYC).", "r²SCAN+rVV10 relaxation of an electrode's bulk crystal in VASP (4 atoms): 309 s on 16 vCPUs (AMD EPYC).", "r²SCAN+rVV10 relaxation and single points of a molecule in VASP (2 atoms): 313 s on 16 vCPUs (AMD EPYC).", "search for an interface's structure with the learned potential PET-MAD, 2 runs (71 atoms): 346 to 408 s each on 32 vCPUs (AMD EPYC, Intel Xeon).", "first relaxation of a capacitor with the learned potential PET-MAD, 4 runs (83 to 107 atoms): 16 to 18 s each on 8 vCPUs (AMD EPYC).", "r²SCAN+rVV10 relaxation of a capacitor in VASP, with steps from PET-MAD, 12 runs (83 to 107 atoms): 1,013 to 5,900 s each on 32 vCPUs (AMD EPYC, Intel Xeon).", "search for a defect's site with the learned potential PET-MAD (107 atoms): 84 s on 32 vCPUs (Intel Xeon).", "r²SCAN+rVV10 single point of a capacitor in VASP, with Bader charges by critic2, 2 runs (106 to 107 atoms): 837 to 1,256 s each on 32 vCPUs (AMD EPYC, Intel Xeon).", "PBEsol, LDA, RPBE single points of a capacitor in VASP, 2 runs (106 to 107 atoms): 1,007 to 1,374 s each on 32 vCPUs (AMD EPYC).", "PBEsol single point of a capacitor in VASP, 2 runs (106 to 107 atoms): 910 to 1,049 s each on 32 vCPUs (Intel Xeon).", "r²SCAN+rVV10 single point of a capacitor with spin in VASP, 2 runs (106 to 107 atoms): 2,291 to 2,611 s each on 32 vCPUs (AMD EPYC, Intel Xeon).", "TASK single point of a capacitor in VASP (107 atoms): 1,055 s on 32 vCPUs (AMD EPYC).", "r²SCAN+rVV10 band edges and Berry phase of a crystal that repeats the film's middle in VASP (12 atoms): 81 s on 32 vCPUs (AMD EPYC)."]}